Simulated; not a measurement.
{"formula": "Y3Rh7P2", "space_group": "Cmmm", "property": "electric field gradients and quadrupole couplings", "method": {"name": "r²SCAN", "program": "dft", "known_error": "In our tests on 74 crystals, 83 quadrupole couplings of various elements lay typically 10% from the measured ones, and within 25% four times in five, though small ones can be far off."}, "notes": ["The gradients are for atoms at rest. Vzz is the tensor's principal value of largest size. A site's number counts its element's sites in the structure's order."], "caution": "Some of these results are doubtful; see the notes after them.", "structure": {"cell": {"a": 4.036, "b": 24.931, "c": 4.009}, "sites": [["Y", "2a", 0, 0, 0], ["Y", "4i", 0, 0.1791, 0], ["Rh", "2c", 0.5, 0, 0.5], ["Rh", "4i", 0, 0.4149, 0], ["Rh", "4j", 0, 0.085, 0.5], ["Rh", "4j", 0, 0.2801, 0.5], ["P", "4j", 0, 0.3704, 0.5]], "relaxed_in": "r²SCAN", "starting_structure": "a guess, made by putting other elements into another crystal's structure, and relaxing or resizing it with learned potentials"}, "values": {"sites": {"Y1": {"Vzz_1e21_V_per_m2": -0.88, "asymmetry": 0.88}, "Y2": {"Vzz_1e21_V_per_m2": 2.6, "asymmetry": 0.26}, "Rh1": {"Vzz_1e21_V_per_m2": -7.6, "asymmetry": 0.02}, "Rh2": {"Vzz_1e21_V_per_m2": 4.68, "asymmetry": 0.02}, "Rh3": {"Vzz_1e21_V_per_m2": 4.36, "asymmetry": 0.35}, "Rh4": {"Vzz_1e21_V_per_m2": -6.56, "asymmetry": 0.26}, "P": {"Vzz_1e21_V_per_m2": -1.85, "asymmetry": 0.04, "Vzz_axis": "along b (towards a neighbouring Rh)"}}}, "ground_state": {"method": "r²SCAN", "program": "dft", "energy_above_hull_meV_per_atom": 0, "magnetic_order": "none"}, "notes_on_the_results": {"notes": ["By Löwdin's projections, P's p orbital along the axis of Vzz holds 1.20 electrons, and the two across it 1.17 each on average. These counts move charge from anions to cations, so they compare only between sites with like neighbours, and to about 0.03 electron. In our tests an imbalance of under 0.2 electron followed the gradient poorly.", "At Y1, Y2, Rh1, Rh2, Rh3 and Rh4, a coarser mesh of k-points may change the gradient by up to a quarter, or by 0.04 × 10²¹ V/m² where it is small.", "Where the asymmetry is near 1, Vzz's sign and axis say little."]}, "run_times": {"this_property": ["r²SCAN single point with electric field gradients, 2 runs (12 atoms): 12 s (528 k-points) and 19 s (960 k-points) on 16 vCPUs (AMD EPYC).", "r²SCAN single point (12 atoms, 528 k-points): 17 s on 16 vCPUs (AMD EPYC).", "Together these used 13 vCPU-minutes."]}}